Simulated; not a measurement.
{"series": "Reactions of WH3Cl3 in the gas: exchange at W–Cl", "what_changes": "the other molecule", "about": "These values are gathered from the members' own records, and the series may have further members that aren't given here. A pair of members is compared in the methods that have both. The methods disagree on it if two put it in opposite orders, each by more than any stated margin, and it's otherwise too close to tell if one is within that margin. Signs are counted likewise. A percentage is null where the mean size is within the margin. Agreement between methods doesn't show that they're right.", "quantities": [{"quantity": "the reaction's enthalpy at 298 K, in kJ/mol", "methods_and_checks": ["Single points in def2-TZVPD in PySCF, on ωB97X-D3(BJ) structures (or in a few cases ωB97X-V's) that the learned potential OrbMol-v2 proposed, with harmonic thermal terms. Each is one reaction of free molecules in the gas, which was listed by rule, and the pair may react faster in another way. Against measurements on small molecules, ωB97M-V missed three of our five marks. Its reaction enthalpies are off by 7 kJ/mol on average (8%) in 27 cases with no transition metal, which passed, and by 20 (24%) in 14 with one, which missed. Its 16 rates of abstraction are off threefold on average, which passed. Its 12 other rates are off twentyfold, and their changes between like cases by 106%, which missed. The worst are its only two of transition metals: Ti(NMe2)4 with NH3 is ten million times too slow, for no known reason, and Fe(CO)4 with H2, which changes spin, 20,000 times too fast. Its 20 activation energies are off by 7 kJ/mol (42%), which missed. In that order CCSD(T), which lacks that Ti case, is off by 6%, 16%, elevenfold, eightfold and 21%. Four more cases have no calculated rate. Nearly all the rates are of silanes and germanes, and none is of Mo, W, Ru, Rh or Ir, nor of an exchange between centres, a silylation, an addition to an oxo or a transfer of O."], "members": [{"member": "WH3Cl3 + AlH3 → WH4Cl2 + AlH2Cl", "note": "Its own record has doubts.", "ωB97M-V": -59.9, "PW6B95-D3(BJ)": -52.5, "PBE0-D3(BJ)": -53.0, "r²SCAN-D4": -52.0}, {"member": "WH3Cl3 + BH3 → WH4Cl2 + BH2Cl", "note": "Its own record has doubts.", "ωB97M-V": 4.3, "PW6B95-D3(BJ)": 9.2, "PBE0-D3(BJ)": 7.3, "r²SCAN-D4": 12.0}, {"member": "WH3Cl3 + H2 → WH4Cl2 + HCl", "note": "Its own record has doubts.", "ωB97M-V": 90.9, "PW6B95-D3(BJ)": 100.8, "PBE0-D3(BJ)": 96.6, "r²SCAN-D4": 107.0}, {"member": "WH3Cl3 + SiH4 → WH4Cl2 + SiH3Cl", "ωB97M-V": 16.4, "PW6B95-D3(BJ)": 24.7, "PBE0-D3(BJ)": 23.4, "r²SCAN-D4": 28.1}], "agreement": {"margin": 4.0, "all methods": {"on_each_member's_sign": {"agree": 4, "disagree": 0}, "on_each_pair's_order": {"agree": 6, "disagree": 0}}, "PW6B95-D3(BJ) against ωB97M-V": {"on_each_member's_sign": {"agree": 4, "disagree": 0}, "on_each_pair's_order": {"agree": 6, "disagree": 0}, "mean_difference": 7.62, "mean_absolute_difference_as_percent_of_the_mean_size": 17.8, "mean_absolute_difference_in_changes_between_members_as_percent_of_their_mean_size": 3.4}, "PBE0-D3(BJ) against ωB97M-V": {"on_each_member's_sign": {"agree": 4, "disagree": 0}, "on_each_pair's_order": {"agree": 6, "disagree": 0}, "mean_difference": 5.65, "mean_absolute_difference_as_percent_of_the_mean_size": 13.2, "mean_absolute_difference_in_changes_between_members_as_percent_of_their_mean_size": 2.8}, "r²SCAN-D4 against ωB97M-V": {"on_each_member's_sign": {"agree": 4, "disagree": 0}, "on_each_pair's_order": {"agree": 6, "disagree": 0}, "mean_difference": 10.8, "mean_absolute_difference_as_percent_of_the_mean_size": 25.3, "mean_absolute_difference_in_changes_between_members_as_percent_of_their_mean_size": 6.2}}}, {"quantity": "the enthalpy of the fastest path's highest saddle over the free reactants at 298 K, in kJ/mol", "methods_and_checks": ["Single points in def2-TZVPD in PySCF, on ωB97X-D3(BJ) structures (or in a few cases ωB97X-V's) that the learned potential OrbMol-v2 proposed, with harmonic thermal terms. Each is one reaction of free molecules in the gas, which was listed by rule, and the pair may react faster in another way. Against measurements on small molecules, ωB97M-V missed three of our five marks. Its reaction enthalpies are off by 7 kJ/mol on average (8%) in 27 cases with no transition metal, which passed, and by 20 (24%) in 14 with one, which missed. Its 16 rates of abstraction are off threefold on average, which passed. Its 12 other rates are off twentyfold, and their changes between like cases by 106%, which missed. The worst are its only two of transition metals: Ti(NMe2)4 with NH3 is ten million times too slow, for no known reason, and Fe(CO)4 with H2, which changes spin, 20,000 times too fast. Its 20 activation energies are off by 7 kJ/mol (42%), which missed. In that order CCSD(T), which lacks that Ti case, is off by 6%, 16%, elevenfold, eightfold and 21%. Four more cases have no calculated rate. Nearly all the rates are of silanes and germanes, and none is of Mo, W, Ru, Rh or Ir, nor of an exchange between centres, a silylation, an addition to an oxo or a transfer of O."], "members": [{"member": "WH3Cl3 + H2 → WH4Cl2 + HCl", "note": "Its own record has doubts.", "ωB97M-V": 125.3, "PW6B95-D3(BJ)": 126.5, "PBE0-D3(BJ)": 116.6, "r²SCAN-D4": 117.2}, {"member": "WH3Cl3 + SiH4 → WH4Cl2 + SiH3Cl", "ωB97M-V": 62.0, "PW6B95-D3(BJ)": 59.6, "PBE0-D3(BJ)": 55.6, "r²SCAN-D4": 62.0}], "agreement": {"margin": 4.0, "all methods": {"on_each_member's_sign": {"agree": 2, "disagree": 0}, "on_each_pair's_order": {"agree": 1, "disagree": 0}}, "PW6B95-D3(BJ) against ωB97M-V": {"on_each_member's_sign": {"agree": 2, "disagree": 0}, "on_each_pair's_order": {"agree": 1, "disagree": 0}, "mean_difference": -0.6, "mean_absolute_difference_as_percent_of_the_mean_size": 1.9, "mean_absolute_difference_in_changes_between_members_as_percent_of_their_mean_size": 5.7}, "PBE0-D3(BJ) against ωB97M-V": {"on_each_member's_sign": {"agree": 2, "disagree": 0}, "on_each_pair's_order": {"agree": 1, "disagree": 0}, "mean_difference": -7.55, "mean_absolute_difference_as_percent_of_the_mean_size": 8.1, "mean_absolute_difference_in_changes_between_members_as_percent_of_their_mean_size": 3.6}, "r²SCAN-D4 against ωB97M-V": {"on_each_member's_sign": {"agree": 2, "disagree": 0}, "on_each_pair's_order": {"agree": 1, "disagree": 0}, "mean_difference": -4.05, "mean_absolute_difference_as_percent_of_the_mean_size": 4.3, "mean_absolute_difference_in_changes_between_members_as_percent_of_their_mean_size": 12.8}}}]}